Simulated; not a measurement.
{"formula": "FrCuNpTe3", "space_group": "Cmcm", "property": "orbital make-up of the electronic states", "method": {"name": "r²SCAN+rVV10, with Löwdin's projections of the states", "program": "our DFT code", "known_error": "In our tests on 61 crystals, our DFT code and VASP agreed within 0.05 eV on a centre and 1 point on a share nine times in ten, but another choice of orbitals often changes a share by 10 to 60% of itself, and typically moves a centre by 0.1 eV, or by 0.3 for an early metal's d and 0.7 for a metal's p."}, "notes": ["Our DFT code projects the states on free atoms' orbitals, made orthogonal by Löwdin's method, and our own script averages over energy, so counts and shares are approximate.", "A shell's centre is the mean energy of the middle 80% of its filled states, over all its element's atoms, and its marks are the means around their 10% and 90% points. Its count includes its share of the bonds, so a formally empty shell has one too.", "Energies are from the valence-band top, and states are counted down to −12 eV, or −17 for Np 6d, Te 5s and Te 5p. A shell may have gaps between its marks, so its centre is a mean and needn't be a level. Weight in a distant band can pull a mark far out, and the centre too.", "In reality the 5f states of Np are much changed by spin–orbit coupling and by correlation, which are left out, so their figures are only a rough guide.", "The shares of the highest filled and the lowest empty state are means over any states that are degenerate with them. Those within 0.3 eV can differ, since a flatter band nearby can outweigh that state.", "The rest of the states lies in shells that aren't named, such as most elements' outer s, or in no orbital, as between the atoms. Most metals' empty p shells aren't projected on, so their neighbours' counts and shares take in part of that weight.", "The d shell of Np is wide enough to take in part of the neighbours' states, so its weight in the filled states can be too high.", "These states are calculated without spin–orbit coupling, which would split Te 5p, and could mix or swap the make-up of the band edges.", "The remaining notes are on the crystal's structure and ground state.", "Nearly all the compounds of Fr from which the hull is built are copies of like elements' compounds, so a missing competing phase is likelier than usual.", "A partly filled 5f shell has several states in r²SCAN, and a calculation can end in one that is up to 0.1 eV per atom above the lowest, with another gap and another ranking of the magnetic orders.", "The ground state's moments on neptunium are the spins alone, without the orbital moments that spin–orbit coupling brings. The real moments on neptunium, and their order, may be quite different, or they may vanish.", "With moments on an open 5f shell, the gap in r²SCAN+rVV10 was typically one to two thirds of HSE06's in our tests, both without spin–orbit coupling, which may narrow them.", "With spin–orbit coupling a gap in r²SCAN+rVV10 is usually too narrow, so it needn't be nearer the real one than the gap without.", "r²SCAN+rVV10 can choose the wrong magnetic order, or give one to a crystal that really has none."], "structure": {"cell": {"a": 4.358, "b": 17.076, "c": 11.416}, "sites": [["Fr", "4c", 0, 0.2584, 0.25], ["Cu", "4c", 0, 0.5336, 0.25], ["Np", "4a", 0, 0, 0], ["Te", "4c", 0, 0.944, 0.25], ["Te", "8f", 0, 0.381, 0.5606]], "relaxed_in": "r²SCAN+rVV10", "starting_structure": "a guess, made by putting other elements into another crystal's structure, with its cell estimated from like compounds, by learned potentials and a fit to DFT's volumes"}, "values": {"filled_shells": {"Cu 3d": {"electrons_per_atom": 9.8, "centre_eV": -1.89, "lower_mark_eV": -2.8, "upper_mark_eV": -0.6}, "Np 6d": {"electrons_per_atom": 2.4, "centre_eV": null, "lower_mark_eV": null, "upper_mark_eV": -0.8}, "Np 5f": {"electrons_per_atom": 4.0, "centre_eV": -0.85, "lower_mark_eV": -1.6, "upper_mark_eV": -0.3}, "Te 5s": {"electrons_per_atom": 1.7, "centre_eV": -10.41, "lower_mark_eV": -11.0, "upper_mark_eV": -8.5}, "Te 5p": {"electrons_per_atom": 4.6, "centre_eV": -1.91, "lower_mark_eV": -3.5, "upper_mark_eV": -0.4}}, "shares_within_0.3_eV_of_the_valence_band_top_percent": {"Te 5p": 51, "Np 5f": 23, "Cu 3d": 20, "Np 6d": 3, "the rest": 3}, "shares_within_0.3_eV_of_the_conduction_band_bottom_percent": {"Np 5f": 79, "Te 5p": 12, "Np 6d": 3, "Cu 3d": 2, "Te 5s": 1, "the rest": 2}, "shares_of_the_highest_filled_state_percent": {"Te 5p": 38, "Np 5f": 37, "Cu 3d": 22, "Np 6d": 1, "the rest": 2}, "shares_of_the_lowest_empty_state_percent": {"Np 5f": 77, "Te 5p": 13, "Cu 3d": 4, "Np 6d": 4, "the rest": 2}}, "ground_state": {"method": "r²SCAN+rVV10", "program": "our DFT code", "energy_above_hull_meV_per_atom": 0, "magnetic_order": "antiferromagnetic"}, "notes_on_the_results": {"notes": ["Part of Np 6d lies far down, among the s bands, which pull its lower mark down to −10.4 eV, and can pull its centre too, which comes out at −3.08 eV, so neither is given as a value."]}, "run_times": {"this_property": ["Our DFT code, r²SCAN+rVV10 single point with density of states, with its SCF unconverged (48 atoms, 3×3×3 k-mesh, 120-point k-mesh for the density of states, spin-polarised): 69 min on 16 vCPUs (Intel Xeon).", "Our DFT code, r²SCAN+rVV10 single point with density of states (48 atoms, 3×3×3 k-mesh, 120-point k-mesh for the density of states, spin-polarised): 63 min on 32 vCPUs (Intel Xeon).", "Together these used 52 vCPU-hours."]}}